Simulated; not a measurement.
{"formula": "La2Ni3AuSi4", "space_group": "P-4m2", "property": "Bader charges", "method": {"name": "r²SCAN, with Bader's analysis of the density", "program": "our DFT code", "known_error": "In our tests on over 100 crystals, our DFT code's and VASP's mean charges of an element differed by 0.01 e in the median, and by about 0.3 e at most, in perchlorates, where our DFT code's match a calculation with all the electrons."}, "notes": ["Sites are numbered by element in the order of the structure's list, and are given only where an element's atoms differ by 0.05 e or more.", "A Bader charge is not an oxidation state: in a salt it's usually smaller, and in an alloy it also counts how the atoms share the space.", "Our own script averages the atoms' charges, and gives any maximum of the density on a bond between two like atoms of a non-metal or metalloid to those atoms.", "Electrons between the atoms, as in an electride, count as an atom's unless the density has a maximum there.", "The values leave out spin–orbit coupling."], "values": {"mean_charges_e": {"La": 1.53, "Ni": -0.58, "Au": -1.16, "Si": -0.04}, "charges_of_unlike_sites_e": {"Ni1": -0.24, "Ni2": -0.75}, "mean_basin_volumes_Å3": {"La": 19.8, "Ni": 14.7, "Au": 21.9, "Si": 15.7}}, "structure": {"cell": {"a": 4.141, "c": 9.829}, "sites": [["La", "2g", 0, 0.5, 0.2592], ["Ni", "1a", 0, 0, 0], ["Ni", "2g", 0, 0.5, 0.615], ["Au", "1b", 0.5, 0.5, 0], ["Si", "1c", 0.5, 0.5, 0.5], ["Si", "1d", 0, 0, 0.5], ["Si", "2g", 0, 0.5, 0.8584]], "relaxed_in": "r²SCAN", "starting_structure": "a guess, made by putting other elements into a known structure and scaling its cell"}, "ground_state": {"method": "r²SCAN", "program": "our DFT code", "energy_above_hull_meV_per_atom": 24, "magnetic_order": "none"}, "run_times": {"this_property": ["Our DFT code, r²SCAN single point with Bader charges (10 atoms, 576 k-points): 50 s on 4 vCPUs (AMD EPYC)."]}}